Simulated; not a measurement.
{"material": "Pnnm OsP₂(010) on I4/mmm SrO₂(001)", "family": "junctions of semiconductors and insulators", "design": {"substrate": "SrO2", "film": "OsP2", "fit": 1}, "method": "One abrupt interface between two stoichiometric slabs in vacuum, at 0 K, with the film strained to the substrate. Indices are on the axes of each space group's standard setting. Each crystal was relaxed beforehand in r²SCAN+rVV10 in VASP. The learned potential PET-MAD ranked its faces and endings, and with D3 chose the arrangement, and but for magnetic metals and some other magnets set the film's thinning and inner displacements and each slab's far face, which DFT holds as they are. r²SCAN+rVV10 in our DFT code (PAW, 480 eV, dipole correction) relaxed up to 6 Å on each side of the interface, and the same atoms of each slab alone, for up to three pairs of endings. The values are those of the pair with the highest work of separation less the cost of its two cuts, which is the potential's less what the bare slabs gain in DFT. Band edges are those of the unstrained bulk crystals in HSE06, plus any spin–orbit shift from r²SCAN in VASP, lined up by the atoms' potentials in each slab's middle, and followed to the interface along any field there.", "check_against_measurements": {"summary": "The valence offsets were compared with published measurements on 103 pairs, whatever face was measured, and the conduction offsets on 40, many of them derived from measured gaps. They were 0.91 and 0.93 eV off (root mean square). Half of the valence offsets were within 0.38 eV, but 19 missed by over 1 eV, and the worst by 3.9 eV. Sorted afterwards, those with a face that is said to be made neutral by a partly filled plane, or with a warning of a field, did no better than predicting no change, and those with a gap of over 6 eV were about 1.2 eV off. The work and the dipole are unchecked. About a fifth of the library was added after this comparison: most of its magnets, ordered alloys and semimetals, every crystal of over 24 atoms, and those with Pr, Nd or a noble gas.", "properties": {"valence offset": {"bar": "missed, with a mean error in a change of 0.92 eV, against a bar of 0.35 and 1.76 for predicting no change", "least_change_taken_as_resolved": "0.95 eV"}, "conduction offset": {"bar": "missed, with a mean error in a change of 0.70 eV, against a bar of 0.35 and 1.42 for predicting no change", "least_change_taken_as_resolved": "0.95 eV"}}}, "known_limit": "Our DFT code often warns that a k-mesh, which is shifted off Γ, lacks the crystal's symmetry. For 107 bulk crystals with that warning, the HSE06 gaps were within 0.1 eV of VASP's. Its effect on the slabs is untested.", "warnings": ["Nothing tests how far the two crystals would react in time, or whether this interface could be grown. Other faces, endings or oxygen contents can give very different values."], "caution": "Some of these results are doubtful; see the notes after them.", "substrate": {"formula": "SrO2", "space_group": "I4/mmm", "lattice_lengths_A": [3.532, 3.532, 6.64], "face": "(001)", "cells_in_the_ending": 1, "outer_planes_before_relaxing": "O, Sr at 0.7 Å, O at 1.5 Å", "on_the_relaxed_bare_face": "each element's outermost atom lies at a depth of 0.0 Å for O and 0.8 Å for Sr", "hse06_gap_eV": 4.7, "r2scan_rvv10_gap_without_spin_orbit_coupling_eV": 3.46, "spin_orbit_coupling_included": true, "bare_ionisation_energy_eV": 5.97, "bare_electron_affinity_eV": 1.27}, "film": {"formula": "OsP2", "space_group": "Pnnm", "lattice_lengths_A": [5.088, 5.895, 2.931], "face": "(010)", "cells_in_the_ending": 1, "outer_planes_before_relaxing": "P, Os at 0.7 Å, P at 1.5 Å, P at 2.9 Å", "on_the_relaxed_bare_face": "each element's outermost atom lies at a depth of 0.0 Å for P and 0.9 Å for Os", "note": "The lattice lengths are the unstrained crystal's, and the bare levels the strained film's.", "hse06_gap_eV": 1.38, "r2scan_rvv10_gap_without_spin_orbit_coupling_eV": 0.92, "spin_orbit_coupling_included": true, "bare_ionisation_energy_eV": 6.3, "bare_electron_affinity_eV": 4.92}, "fit": "5 cells of OsP₂(010) on 6 of SrO₂(001), with [102] along [120], in 74.8 Å² and 228 atoms; the film is strained by +2.1% and −1.7% in the plane and −0.2% along its normal", "values": {"valence_offset_eV": -0.26, "conduction_offset_eV": -3.58, "work_of_separation_J_per_m2": 1.03, "shortest_distance_across_A": 1.51, "interface_dipole_eV": 0.06, "alignment": "staggered (type II), with the lower conduction edge in OsP₂ and the higher valence edge in SrO₂"}, "standard_errors": {}, "definitions": {"valence_offset_eV": "The film's valence edge less the substrate's.", "conduction_offset_eV": "The film's conduction edge less the substrate's.", "work_of_separation_J_per_m2": "The energy to part the interface into two relaxed slabs, with the film still strained.", "shortest_distance_across_A": "The shortest distance between an atom of the substrate and one of the film.", "interface_dipole_eV": "How far joining raises the film's levels against the substrate's, from where a common vacuum level puts them."}, "search": ["the learned potential PET-MAD, with D3's dispersion, relaxed 32 placings, and has a work of separation of 1.09 J/m² for this one", "SrO₂ ends, before relaxing and in one cell of its face, in O, Sr at 0.7 Å, O at 1.5 Å", "OsP₂ ends, before relaxing and in one cell of its face, in P, Os at 0.7 Å, P at 1.5 Å, P at 2.9 Å"], "other_endings": [], "bonding": "shortest distance across 1.51 Å (P–O, the film's atom first); contacts within 1.17 times their covalent radii and 0.7 Å of both atoms' shortest: P–O 1.3 per nm² at 1.51 Å, P–Sr 2.7 per nm² at 3.23–3.33 Å", "structure": {"cell_A": [[3.532, 7.063, 0.0], [-7.063, 7.063, 0.0], [0.0, 0.0, 56.0]], "symbols": "O Sr O O Sr O O Sr O O Sr O O Sr O O Sr O O Sr O O Sr O O Sr O O Sr O O Sr O O Sr O O Sr O O Sr O O Sr O O Sr O O Sr O O Sr O O Sr O O Sr O O Sr O O Sr O O Sr O O Sr O O Sr O O Sr O O Sr O O Sr O O Sr O O Sr O O Sr O O Sr O O Sr O O Sr O O Sr O O Sr O P Os P P Os P P Os P P Os P P Os P P Os P P Os P P Os P P Os P P Os P P Os P P Os P P Os P P Os P P Os P P Os P P Os P P Os P P Os P P Os P P Os P P Os P P Os P P Os P P Os P P Os P P Os P P Os P P Os P P Os P P Os P P Os P P Os P P Os P P Os P P Os P P Os P P Os P P Os P P Os P", "substrate_atoms": 108, "positions_from_the_learned_potential_A": [[-0.0, 7.06, 6.65], [-1.77, 5.29, 7.45], [-0.0, 7.06, 8.16], [-1.78, 5.3, 10.0], [-0.0, 10.6, 10.75], [-1.77, 5.3, 11.49], [-3.53, 3.53, 13.32], [-1.77, 5.3, 14.06], [-3.53, 3.53, 14.81], [-1.77, 5.3, 16.64], [-3.53, 3.53, 17.38], [-1.77, 5.3, 18.13], [-3.53, 3.53, 19.96], [-1.76, 5.29, 20.73], [0.0, 10.59, 21.45], [-1.77, 5.34, 23.35], [-3.55, 3.56, 24.09], [-1.71, 5.27, 24.85], [-0.0, 10.59, 6.65], [-1.77, 8.82, 7.45], [-0.0, 10.59, 8.16], [-1.78, 8.83, 10.0], [-3.54, 7.06, 10.75], [-1.77, 8.83, 11.49], [-3.53, 7.06, 13.32], [-1.77, 8.83, 14.06], [-3.53, 7.06, 14.81], [-1.77, 8.83, 16.64], [-3.53, 7.06, 17.38], [-1.77, 8.83, 18.13], [-3.53, 7.06, 19.96], [-1.77, 8.83, 20.72], [-3.49, 7.02, 21.44], [-1.77, 8.85, 23.33], [-3.57, 7.08, 23.97], [-1.83, 8.83, 24.83], [-3.54, 7.06, 6.65], [-1.77, 12.35, 7.45], [-3.53, 7.06, 8.16], [-1.78, 12.37, 10.0], [-3.54, 10.6, 10.75], [-1.77, 12.36, 11.49], [-3.53, 10.6, 13.32], [-1.77, 12.36, 14.06], [-3.53, 10.6, 14.81], [-1.77, 12.36, 16.64], [-3.53, 10.6, 17.38], [-1.77, 12.36, 18.13], [-3.53, 10.6, 19.96], [-5.29, 5.29, 20.7], [-3.5, 10.61, 21.44], [-1.82, 12.29, 23.26], [-3.62, 10.56, 23.98], [-5.33, 5.34, 24.74], [-3.54, 10.59, 6.65], [-5.3, 8.82, 7.45], [-3.53, 10.59, 8.16], [-5.31, 8.83, 10.0], [3.53, 7.06, 10.75], [-5.3, 8.83, 11.49], [0.0, 0.0, 13.32], [-5.3, 8.83, 14.06], [0.0, 0.0, 14.81], [-5.3, 8.83, 16.64], [0.0, 0.0, 17.38], [-5.3, 8.83, 18.13], [0.0, 0.0, 19.96], [-5.29, 8.83, 20.89], [3.5, 7.04, 21.43], [-5.28, 8.77, 23.39], [-7.03, 7.09, 23.88], [-5.52, 9.87, 25.98], [3.53, 7.06, 6.65], [1.76, 5.29, 7.45], [-3.53, 14.12, 8.16], [1.76, 5.3, 10.0], [-0.0, 3.53, 10.75], [1.77, 5.3, 11.49], [0.0, 3.53, 13.32], [1.77, 5.3, 14.06], [0.0, 3.53, 14.81], [1.77, 5.3, 16.64], [0.0, 3.53, 17.38], [1.77, 5.3, 18.13], [0.0, 3.53, 19.96], [1.76, 5.29, 20.7], [-0.02, 3.55, 21.44], [1.75, 5.33, 23.21], [0.06, 3.51, 24.02], [1.82, 5.41, 24.71], [-0.0, 3.52, 6.65], [1.76, 8.82, 7.45], [-0.0, 3.53, 8.16], [1.76, 8.83, 10.0], [-0.0, 7.06, 10.75], [1.77, 8.83, 11.49], [0.0, 7.06, 13.32], [1.77, 8.83, 14.06], [0.0, 7.06, 14.81], [1.77, 8.83, 16.64], [0.0, 7.06, 17.38], [1.77, 8.83, 18.13], [0.0, 7.06, 19.96], [-1.77, 1.77, 20.71], [-0.01, 7.08, 21.45], [-1.78, 1.81, 23.28], [-0.0, 7.09, 24.09], [-1.7, 1.77, 24.77], [-0.81, 3.59, 49.35], [1.16, 2.6, 48.52], [-4.57, 11.55, 47.88], [0.43, 2.38, 46.42], [-3.72, 11.8, 45.68], [-5.01, 9.94, 44.94], [-0.79, 3.57, 43.49], [1.23, 2.62, 42.75], [-4.52, 11.56, 42.01], [0.43, 2.37, 40.55], [-3.71, 11.8, 39.81], [-5.03, 9.93, 39.06], [-0.79, 3.57, 37.61], [1.23, 2.62, 36.87], [-4.52, 11.56, 36.12], [0.43, 2.37, 34.67], [-3.71, 11.8, 33.93], [-5.03, 9.93, 33.18], [-0.77, 3.58, 31.74], [1.23, 2.62, 31.0], [-4.51, 11.56, 30.25], [0.37, 2.36, 28.81], [-3.77, 11.82, 28.16], [-5.04, 9.96, 27.42], [-0.11, 0.77, 49.35], [-5.2, 6.84, 48.52], [-3.86, 8.72, 47.88], [-5.92, 6.62, 46.42], [-3.01, 8.97, 45.68], [-4.3, 7.11, 44.94], [-0.08, 0.75, 43.49], [-5.12, 6.86, 42.75], [-3.81, 8.73, 42.01], [-5.93, 6.61, 40.55], [-3.01, 8.97, 39.81], [-4.32, 7.11, 39.06], [-0.08, 0.75, 37.61], [-5.12, 6.86, 36.87], [-3.81, 8.73, 36.12], [-5.93, 6.61, 34.67], [-3.01, 8.97, 33.93], [-4.32, 7.11, 33.18], [-0.06, 0.76, 31.74], [-5.13, 6.86, 30.99], [-3.81, 8.74, 30.25], [-5.95, 6.62, 28.75], [-3.06, 8.95, 28.17], [-4.31, 7.13, 27.27], [-2.93, 12.07, 49.35], [-0.96, 11.08, 48.52], [-3.16, 5.9, 47.88], [-1.69, 10.86, 46.42], [-2.3, 6.15, 45.68], [-3.59, 4.29, 44.94], [-2.91, 12.05, 43.49], [-0.89, 11.1, 42.75], [-3.11, 5.91, 42.01], [-1.69, 10.85, 40.55], [-2.3, 6.15, 39.81], [-3.61, 4.28, 39.06], [-2.91, 12.05, 37.61], [-0.89, 11.1, 36.87], [-3.11, 5.91, 36.12], [-1.69, 10.85, 34.67], [-2.3, 6.15, 33.93], [-3.61, 4.28, 33.18], [-2.89, 12.06, 31.73], [-0.89, 11.09, 30.99], [-3.11, 5.91, 30.26], [-1.73, 10.84, 28.77], [-2.38, 6.12, 28.17], [-3.63, 4.28, 27.3], [-2.23, 9.25, 49.35], [-0.25, 8.25, 48.52], [-2.45, 3.07, 47.88], [-0.98, 8.03, 46.42], [-1.6, 3.32, 45.68], [0.64, 8.53, 44.94], [-2.2, 9.22, 43.49], [-0.18, 8.27, 42.75], [-2.4, 3.08, 42.01], [-0.98, 8.02, 40.55], [-1.59, 3.32, 39.81], [0.62, 8.52, 39.06], [-2.2, 9.22, 37.61], [-0.18, 8.27, 36.87], [-2.4, 3.08, 36.12], [-0.98, 8.02, 34.67], [-1.59, 3.32, 33.93], [0.62, 8.52, 33.18], [-2.19, 9.23, 31.73], [-0.19, 8.26, 31.0], [-2.4, 3.09, 30.27], [-1.03, 8.0, 28.8], [-1.68, 3.3, 28.18], [0.59, 8.52, 27.33], [-1.52, 6.42, 49.35], [0.45, 5.43, 48.52], [1.79, 7.31, 47.88], [-0.27, 5.21, 46.42], [2.64, 7.56, 45.68], [1.35, 5.7, 44.94], [-1.5, 6.4, 43.49], [0.53, 5.44, 42.75], [1.84, 7.32, 42.01], [-0.28, 5.2, 40.55], [2.64, 7.56, 39.81], [1.33, 5.7, 39.06], [-1.5, 6.4, 37.61], [0.53, 5.44, 36.87], [1.84, 7.32, 36.12], [-0.28, 5.2, 34.67], [2.64, 7.56, 33.93], [1.33, 5.7, 33.18], [-1.48, 6.4, 31.74], [0.52, 5.44, 31.0], [1.84, 7.32, 30.28], [-0.35, 5.19, 28.79], [2.57, 7.55, 28.19], [1.32, 5.74, 27.36]], "relaxed_positions_A": [[-0.0, 7.06, 6.65], [-1.77, 5.29, 7.45], [-0.0, 7.06, 8.16], [-1.78, 5.3, 10.0], [-0.0, 10.6, 10.75], [-1.77, 5.3, 11.49], [-3.53, 3.53, 13.32], [-1.77, 5.3, 14.06], [-3.53, 3.53, 14.81], [-1.77, 5.3, 16.64], [-3.53, 3.53, 17.38], [-1.77, 5.3, 18.13], [-3.53, 3.53, 19.96], [-1.76, 5.29, 20.69], [0.01, 10.59, 21.45], [-1.76, 5.33, 23.42], [-3.55, 3.56, 24.04], [-1.71, 5.25, 24.92], [-0.0, 10.59, 6.65], [-1.77, 8.82, 7.45], [-0.0, 10.59, 8.16], [-1.78, 8.83, 10.0], [-3.54, 7.06, 10.75], [-1.77, 8.83, 11.49], [-3.53, 7.06, 13.32], [-1.77, 8.83, 14.06], [-3.53, 7.06, 14.81], [-1.77, 8.83, 16.64], [-3.53, 7.06, 17.38], [-1.77, 8.83, 18.13], [-3.53, 7.06, 19.96], [-1.77, 8.83, 20.68], [-3.48, 7.02, 21.44], [-1.78, 8.86, 23.38], [-3.58, 7.07, 23.93], [-1.82, 8.79, 24.89], [-3.54, 7.06, 6.65], [-1.77, 12.35, 7.45], [-3.53, 7.06, 8.16], [-1.78, 12.37, 10.0], [-3.54, 10.6, 10.75], [-1.77, 12.36, 11.49], [-3.53, 10.6, 13.32], [-1.77, 12.36, 14.06], [-3.53, 10.6, 14.81], [-1.77, 12.36, 16.64], [-3.53, 10.6, 17.38], [-1.77, 12.36, 18.13], [-3.53, 10.6, 19.96], [-5.29, 5.3, 20.68], [-3.49, 10.6, 21.44], [-1.79, 12.3, 23.26], [-3.61, 10.56, 23.93], [-5.35, 5.33, 24.75], [-3.54, 10.59, 6.65], [-5.3, 8.82, 7.45], [-3.53, 10.59, 8.16], [-5.31, 8.83, 10.0], [3.53, 7.06, 10.75], [-5.3, 8.83, 11.49], [0.0, 0.0, 13.32], [-5.3, 8.83, 14.06], [0.0, 0.0, 14.81], [-5.3, 8.83, 16.64], [0.0, 0.0, 17.38], [-5.3, 8.83, 18.13], [0.0, 0.0, 19.96], [-5.29, 8.83, 20.87], [3.5, 7.05, 21.43], [-5.28, 8.77, 23.37], [-7.03, 7.09, 23.83], [-5.52, 9.87, 25.93], [3.53, 7.06, 6.65], [1.76, 5.29, 7.45], [-3.53, 14.12, 8.16], [1.76, 5.3, 10.0], [-0.0, 3.53, 10.75], [1.77, 5.3, 11.49], [0.0, 3.53, 13.32], [1.77, 5.3, 14.06], [0.0, 3.53, 14.81], [1.77, 5.3, 16.64], [0.0, 3.53, 17.38], [1.77, 5.3, 18.13], [0.0, 3.53, 19.96], [1.76, 5.29, 20.67], [-0.04, 3.56, 21.44], [1.78, 5.3, 23.18], [0.07, 3.51, 23.95], [1.79, 5.41, 24.67], [-0.0, 3.52, 6.65], [1.76, 8.82, 7.45], [-0.0, 3.53, 8.16], [1.76, 8.83, 10.0], [-0.0, 7.06, 10.75], [1.77, 8.83, 11.49], [0.0, 7.06, 13.32], [1.77, 8.83, 14.06], [0.0, 7.06, 14.81], [1.77, 8.83, 16.64], [0.0, 7.06, 17.38], [1.77, 8.83, 18.13], [0.0, 7.06, 19.96], [-1.76, 1.77, 20.68], [-0.03, 7.08, 21.45], [-1.75, 1.81, 23.29], [-0.0, 7.08, 24.02], [-1.71, 1.76, 24.78], [-0.83, 3.6, 49.28], [1.15, 2.61, 48.45], [-4.58, 11.56, 47.82], [0.42, 2.39, 46.36], [-3.73, 11.81, 45.61], [-5.02, 9.95, 44.87], [-0.8, 3.58, 43.43], [1.22, 2.63, 42.68], [-4.53, 11.57, 41.94], [0.42, 2.38, 40.48], [-3.73, 11.81, 39.74], [-5.04, 9.94, 39.0], [-0.8, 3.58, 37.55], [1.22, 2.63, 36.8], [-4.53, 11.57, 36.06], [0.42, 2.38, 34.6], [-3.73, 11.81, 33.86], [-5.04, 9.94, 33.12], [-0.79, 3.59, 31.67], [1.23, 2.63, 30.92], [-4.52, 11.57, 30.17], [0.35, 2.37, 28.75], [-3.8, 11.82, 28.08], [-5.07, 9.96, 27.37], [-0.12, 0.78, 49.28], [-5.21, 6.85, 48.45], [-3.88, 8.73, 47.82], [-5.94, 6.63, 46.36], [-3.02, 8.98, 45.61], [-4.31, 7.12, 44.87], [-0.1, 0.76, 43.43], [-5.14, 6.87, 42.68], [-3.82, 8.74, 41.94], [-5.94, 6.62, 40.48], [-3.02, 8.98, 39.74], [-4.33, 7.12, 39.0], [-0.1, 0.76, 37.55], [-5.14, 6.87, 36.8], [-3.82, 8.74, 36.06], [-5.94, 6.62, 34.6], [-3.02, 8.98, 33.86], [-4.33, 7.12, 33.12], [-0.08, 0.76, 31.67], [-5.12, 6.87, 30.92], [-3.81, 8.74, 30.16], [-5.94, 6.63, 28.68], [-3.06, 8.95, 28.08], [-4.33, 7.15, 27.17], [-2.94, 12.08, 49.28], [-0.97, 11.09, 48.45], [-3.17, 5.9, 47.82], [-1.7, 10.87, 46.36], [-2.32, 6.16, 45.61], [-3.61, 4.3, 44.87], [-2.92, 12.06, 43.43], [-0.9, 11.1, 42.68], [-3.12, 5.91, 41.94], [-1.7, 10.86, 40.48], [-2.31, 6.16, 39.74], [-3.63, 4.29, 39.0], [-2.92, 12.06, 37.55], [-0.9, 11.1, 36.8], [-3.12, 5.91, 36.06], [-1.7, 10.86, 34.6], [-2.31, 6.16, 33.86], [-3.63, 4.29, 33.12], [-2.91, 12.07, 31.66], [-0.9, 11.11, 30.92], [-3.11, 5.91, 30.16], [-1.7, 10.87, 28.68], [-2.38, 6.13, 28.08], [-3.65, 4.3, 27.18], [-2.24, 9.25, 49.28], [-0.26, 8.26, 48.45], [-2.46, 3.08, 47.82], [-0.99, 8.04, 46.36], [-1.61, 3.33, 45.61], [0.63, 8.53, 44.87], [-2.22, 9.23, 43.43], [-0.19, 8.28, 42.68], [-2.41, 3.09, 41.94], [-1.0, 8.03, 40.48], [-1.61, 3.33, 39.74], [0.61, 8.53, 39.0], [-2.22, 9.23, 37.55], [-0.19, 8.28, 36.8], [-2.41, 3.09, 36.06], [-1.0, 8.03, 34.6], [-1.61, 3.33, 33.86], [0.61, 8.53, 33.12], [-2.2, 9.24, 31.66], [-0.19, 8.27, 30.94], [-2.41, 3.09, 30.17], [-0.99, 8.02, 28.72], [-1.69, 3.3, 28.09], [0.57, 8.52, 27.21], [-1.53, 6.43, 49.28], [0.44, 5.44, 48.45], [1.78, 7.32, 47.82], [-0.29, 5.22, 46.36], [2.63, 7.57, 45.61], [1.34, 5.71, 44.87], [-1.51, 6.41, 43.43], [0.51, 5.45, 42.68], [1.83, 7.33, 41.94], [-0.29, 5.21, 40.48], [2.63, 7.57, 39.74], [1.32, 5.7, 39.0], [-1.51, 6.41, 37.55], [0.51, 5.45, 36.8], [1.83, 7.33, 36.06], [-0.29, 5.21, 34.6], [2.63, 7.57, 33.86], [1.32, 5.7, 33.12], [-1.5, 6.41, 31.67], [0.51, 5.45, 30.93], [1.83, 7.32, 30.19], [-0.31, 5.19, 28.71], [2.56, 7.54, 28.11], [1.28, 5.72, 27.21]], "largest_force_eV_per_A": 0.109}, "notes_on_the_results": {"warnings": ["The joined cell has rearranged, moving an atom of O in SrO₂ by 1.6 Å, and another search could end elsewhere.", "The crystals have begun to react or mix, and the values include that. These atoms have lost at least half of their shortest bonds to their own crystal, and are bonded to the other: 1 O of SrO₂ (from O to P)."]}, "run_times": ["structure search with the learned potential PET-MAD and D3 (228 atoms): 353 s on 16 vCPUs (AMD EPYC).", "r²SCAN+rVV10 potentials and edges of a bulk crystal in our DFT code, 2 runs (3 to 6 atoms): 7 to 11 s each on 16 vCPUs (AMD EPYC, Intel Xeon).", "HSE06 band edges of a bulk crystal in our DFT code, 2 runs (3 to 6 atoms): 7 to 8 s each on 16 vCPUs (AMD EPYC, Intel Xeon).", "r²SCAN+rVV10 relaxation of a slab in our DFT code, 3 runs (108 to 228 atoms): 61 to 2,786 s each on 16 vCPUs (AMD EPYC, Intel Xeon).", "r²SCAN+rVV10 single point of a slab in our DFT code, 3 runs (108 to 228 atoms): 72 to 647 s each on 16 vCPUs (AMD EPYC, Intel Xeon)."]}